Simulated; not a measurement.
{"film": "amorphous In–Ga–Zn oxide (In:Ga:Zn = 1:1:2)", "defect": "an oxygen vacancy", "series": "Oxygen vacancies in amorphous In–Ga–Zn oxide (In:Ga:Zn = 1:1:2), from site to site", "method": "Plane-wave PAW DFT in our DFT code, at the one k-point (¼, ¼, ¼) and at the film's own fixed lattice. r²SCAN found the structures, with the middle of a smooth cutoff at 330 eV in the searches and then at 540 eV. HSE06, DD-PBE0 and HISS are single points at those structures, at 510 eV. DD-PBE0 has 1/ε∞ = 0.28 of exact exchange, by the film's calculated ε∞, and HISS is a double range-separated hybrid. An even number of electrons was relaxed without spin, and then tested for a lower magnetic state in r²SCAN, but in the hybrids only at saddles with a narrow gap. \"HSE06, relaxed\" is no single point, but has each structure converged again in HSE06. At each charge DFT relaxed starting structures about the site, and for a full shell that stayed there a learned potential proposed more. The lowest form at the site was taken, which needn't be the lowest in the cell. Where hops were searched, it then settled, step by step, into any lower minimum that it reaches with its electrons kept, either over less than 0.2 eV or, if that minimum is no hop away, by a way no higher than its lowest hop. Values are for the settled form unless they say otherwise. A vacancy lies at that O site of the perfect film which is left over when all O are matched to those by the least movement, so it can move while trapped electrons stay on some of the same metals. An ionised one often settles at another site, and its main level then includes that move. Annealing, which wasn't done, would let an ionised one find lower sites and the glass close up further about it, and so raise its levels. A hop moves an O or H by over 1.5 Å to another site, or changes what an H is bonded to. It keeps any trapped electrons at every minimum and saddle on its way, and in r²SCAN has a barrier back of at least 0.15 eV. Its barrier is r²SCAN's highest saddle over the start, with no zero-point energy or correction for images. Where it has several, those within 0.1 eV of that one were tested too, and some lower ones, as where its prefactor is large. Its rate adds the waiting time over any of them that lengthens the wait by a quarter or more in some method. An untested one may still be the slowest. A rate is along that one way, and counts no time in any minimum but the start. A hop's end may fall further. A single hop may be undone, so these aren't the activation energies of diffusion. Climbing-image nudged elastic bands (NEBs) ran towards the likeliest neighbouring minima. A saddle was sought at each hump, and any that converged was relaxed down both sides, until saddles, or NEBs with no hump, joined the two ends, or a few rounds had run. The lowest hops found are given, with each sort of end in turn. Rates are from harmonic transition-state theory with quantum modes and no thermal expansion, times Skodje and Truhlar's tunnelling factor for a parabolic barrier. A prefactor is one saddle's rate divided by exp(−barrier/kT), so it includes the zero-point energy, which the barrier leaves out. Every method's rate has r²SCAN's prefactor, in which any other mode within 15 cm⁻¹ of zero counts as 15. The modes are the whole cell's, at the lower cutoff. Structures and charges are r²SCAN's. In, Ga and Zn count as bonded to O within 2.65, 2.35 and 2.5 Å, and to H within 2.45, 2.2 and 2.25. A bond to O is broken or made if it passes that by 0.15 Å on both sides. Coordinates are in Å from the O, the vacant site, the H or the middle of two H.", "film's_making": "The film is modelled by 8 cubic, periodic and stoichiometric cells of 162 atoms, with no surface and no hydrogen of their own. A learned potential cooled each from a melt, at 30 K/ps from 1,900 to 700 K, at no pressure. Most compositions were cooled more slowly, but those like this one then tend to crystallise. r²SCAN relaxed the cells to zero pressure, though a cube keeps a shear stress of about 1 GPa, and aged them: it put a vacancy (neutral, and +2) or a proton at each O, or a hydride beside each metal atom, relaxed, undid that and relaxed again, and kept any form that was over 0.04 eV lower with no O–O or metal–metal bond. A wider search can still find lower ones. A sputtered or ALD film isn't made so, and its structure may differ.", "known_errors": "At 34 sites r²SCAN's search was repeated with twice the effort and another seed. Of their 50 lowest barriers, 37 stayed within 0.05 eV. The rest moved by a median of 24%, and three several-fold, mostly as the defect began in another form. At the full cutoff and with opposite finite differences, 12 hops' r²SCAN prefactors moved by 0.08 of a decade (root mean square; 20%), but the harmonic approximation itself wasn't tested. Converged again in cells eight times as large, in r²SCAN at the lower cutoff, 61 barriers moved by 0.10 eV (root mean square; 12% of their mean), and most where the defect rearranges the film widely. Nine more had saddles whose filled level lay over r²SCAN's conduction edge or within 0.3 eV of it, and at least four of those ionised. Even with their electrons kept at the defect, the nine fell by 25% on average (17% in HSE06 at those structures), and two by over 75%. At the same structures, 31 r²SCAN barriers differed in VASP by 0.05 eV (root mean square; 6%). Against the RPA at the same structures, 36 barriers of defects with H were on average 12% lower in r²SCAN, and 7 to 8% in HSE06 and DD-PBE0, while HISS's scattered by 12%. For 24 of bare vacancies, the root mean square difference was 5% in HSE06 and DD-PBE0, 10% in r²SCAN and 14% in HISS. ", "lab_check": "We found no measured barrier or rate that is known to be this defect's, so these values are unchecked. Models of films' anneals and transistors' drift that were built on like calculations have missed their tests against measurements.", "cell": {"atoms": "In18 Ga18 Zn36 O90", "side_Å": 12.61, "film's_density_g/cm³": 5.67}, "site": "cell 3, site 120 (In2Zn2), an O that was chosen at random, apart from its cell's others, but its defect then led to a lower form of the cell, in which it needn't be a typical one", "charges": [{"charge": "+2", "start": {"vacant_O_site_in_the_perfect_film": {"its_metals_(and_how_many_O_each_has)": "Zn at 2.07 Å (4 O), Zn at 2.07 Å (4 O), In at 2.13 Å (6 O), In at 2.14 Å (5 O)", "Bader_charge_e": -1.29, "electron's_potential_energy_over_the_mean_at_O_eV": 0.21}}, "search": "20 relaxations at neighbouring places, 89 NEBs and 80 saddles", "hops": [{"hop": "the vacancy moves", "saddles_on_the_way": 5, "at_the_highest": "a rearrangement on the way", "film's_change": {"furthest_move": "O by 1.67 Å", "move_over_0.5_Å": "15 O, 3 In, 8 Zn and 1 Ga", "bonds_broken": "3 In–O, 2 Ga–O and 9 Zn–O", "bonds_made": "2 In–O, 2 Ga–O and 10 Zn–O"}, "saddle": {"its_unstable_mode_moves_most": "In", "moving_O's_metals": "Zn at 1.99 Å (4 O), In at 2.14 Å (4 O), Ga at 2.31 Å (5 O), In at 2.48 Å (6 O)", "atoms_within_3.5_Å_of_the_moving_O_xyz": "O 0.00 0.00 0.00; Zn 0.05 1.95 -0.37; In 1.47 -0.96 1.22; Ga -1.63 -1.05 1.26; In -0.84 -0.61 -2.26; O -1.48 1.45 -1.72; O -0.27 -2.26 1.52; O -0.43 -2.67 -1.31; O -2.99 -0.65 0.09; O -1.68 0.24 2.61; Ga -2.99 1.00 -0.71; O 2.78 1.67 0.70; O 1.47 0.22 3.01; O 1.39 2.63 -1.67", "imaginary_wavenumber_cm⁻¹": 82}, "end": {"metals_about_the_emptied_site": "GaZn2"}, "end_over_the_start_eV": {"r²SCAN": 0.0, "HSE06": -0.14, "DD-PBE0": -0.17, "HISS": -0.32, "HSE06, relaxed": -0.15}, "barrier_eV": {"r²SCAN": 0.36, "HSE06": 0.37, "DD-PBE0": 0.39, "HISS": 0.43, "HSE06, relaxed": 0.38}, "barrier's_range_across_methods": {"eV": 0.07, "percent_of_their_mean": 19}, "zero-point_change_eV": -0.01, "rates": {"100 °C": {"prefactor_THz": 7.1, "log10_of_the_rate_per_second": {"r²SCAN": 8.0, "HSE06": 7.8, "DD-PBE0": 7.6, "HISS": 7.0, "HSE06, relaxed": 7.7}, "range_in_decades": 1.0}, "250 °C": {"prefactor_THz": 7.1, "log10_of_the_rate_per_second": {"r²SCAN": 9.4, "HSE06": 9.3, "DD-PBE0": 9.1, "HISS": 8.7, "HSE06, relaxed": 9.2}, "range_in_decades": 0.7}, "400 °C": {"prefactor_THz": 7.1, "log10_of_the_rate_per_second": {"r²SCAN": 10.1, "HSE06": 10.1, "DD-PBE0": 10.0, "HISS": 9.6, "HSE06, relaxed": 10.0}, "range_in_decades": 0.5}}}, {"hop": "the vacancy moves", "saddles_on_the_way": 4, "at_the_highest": "a rearrangement on the way", "film's_change": {"furthest_move": "O by 1.93 Å", "move_over_0.5_Å": "11 O, 6 Zn and 4 In", "bonds_broken": "3 In–O, 2 Ga–O and 7 Zn–O", "bonds_made": "2 In–O, 1 Ga–O and 8 Zn–O"}, "saddle": {"its_unstable_mode_moves_most": "O", "moving_O's_metals": "Zn at 1.88 Å (4 O), In at 2.13 Å (5 O)", "atoms_within_3.5_Å_of_the_moving_O_xyz": "O 0.00 0.00 0.00; Zn 1.06 -1.01 -1.18; In -0.86 1.24 -1.50; Ga -2.40 -1.12 -0.02; In 1.31 1.03 2.12; O -0.17 -0.33 2.77; O 1.00 0.63 -2.56; O -2.56 0.84 1.04; O -2.54 0.00 -1.47; Zn 0.08 -2.63 1.65; Ga -1.84 0.43 2.65; O 2.05 -2.09 1.50; O 3.08 -0.75 -0.90; O -1.99 -2.27 1.43", "imaginary_wavenumber_cm⁻¹": 145}, "end": {"metals_about_the_emptied_site": "InGaZn2"}, "end_over_the_start_eV": {"r²SCAN": 0.75, "HSE06": 0.58, "DD-PBE0": 0.53, "HISS": 0.24, "HSE06, relaxed": 0.57}, "barrier_eV": {"r²SCAN": 0.97, "HSE06": 0.9, "DD-PBE0": 0.9, "HISS": 0.83, "HSE06, relaxed": 0.9}, "barrier's_range_across_methods": {"eV": 0.15, "percent_of_their_mean": 16}, "zero-point_change_eV": 0.04, "other_saddles_that_slow_it": [{"over_r²SCAN's_highest_eV": {"r²SCAN": -0.16, "HSE06": -0.24, "DD-PBE0": -0.27, "HISS": -0.43}, "imaginary_wavenumber_cm⁻¹": 27, "zero-point_change_eV": 0.09, "prefactor_THz": {"100 °C": 0.33, "250 °C": 0.55, "400 °C": 0.68}}], "rates": {"100 °C": {"prefactor_THz": 2.6, "log10_of_the_rate_per_second": {"r²SCAN": -0.8, "HSE06": 0.3, "DD-PBE0": 0.3, "HISS": 1.3, "HSE06, relaxed": 0.3}, "range_in_decades": 2.0}, "250 °C": {"prefactor_THz": 3.4, "log10_of_the_rate_per_second": {"r²SCAN": 3.1, "HSE06": 3.8, "DD-PBE0": 3.9, "HISS": 4.6, "HSE06, relaxed": 3.9}, "range_in_decades": 1.5}, "400 °C": {"prefactor_THz": 3.8, "log10_of_the_rate_per_second": {"r²SCAN": 5.2, "HSE06": 5.8, "DD-PBE0": 5.8, "HISS": 6.4, "HSE06, relaxed": 5.8}, "range_in_decades": 1.2}}, "notes": ["Its rates count the other saddle given too, while the barrier and the prefactor beside them are those of r²SCAN's highest alone. A height over it is from single points at both saddles, as the search left them, with spin tested only at a narrow gap. Relaxed HSE06 takes HSE06's."]}, {"hop": "the vacancy moves", "saddles_on_the_way": 3, "film's_change": {"furthest_move": "O by 2.27 Å", "move_over_0.5_Å": "17 O, 6 Zn, 2 Ga and 3 In", "bonds_broken": "5 In–O, 3 Ga–O and 11 Zn–O", "bonds_made": "2 In–O, 3 Ga–O and 8 Zn–O"}, "saddle": {"its_unstable_mode_moves_most": "O", "moving_O's_metals": "Zn at 1.84 Å (3 O), Zn at 1.94 Å (4 O), Zn at 1.94 Å (4 O)", "atoms_within_3.5_Å_of_the_moving_O_xyz": "O 0.00 0.00 0.00; Zn 1.23 -1.17 0.72; Zn 0.53 0.11 -1.87; Zn -1.12 1.35 0.84; O -0.63 -1.55 -2.11; In -2.38 -0.95 -0.98; O -0.24 2.94 0.14; O -2.79 1.04 -0.27; O -0.32 1.70 -2.49; O 1.33 -2.74 -0.37; O -1.30 0.99 2.72; O 1.64 -1.18 2.54; O -1.99 -2.65 0.35; In -0.23 -0.79 3.29; Zn -0.62 -3.28 -0.73; O 1.32 1.88 2.54", "imaginary_wavenumber_cm⁻¹": 53}, "end": {"metals_about_the_emptied_site": "GaZn3"}, "end_over_the_start_eV": {"r²SCAN": 1.11, "HSE06": 1.05, "DD-PBE0": 1.0, "HISS": 0.78, "HSE06, relaxed": 1.04}, "barrier_eV": {"r²SCAN": 1.28, "HSE06": 1.26, "DD-PBE0": 1.23, "HISS": 1.09, "HSE06, relaxed": 1.24}, "barrier's_range_across_methods": {"eV": 0.19, "percent_of_their_mean": 15}, "zero-point_change_eV": 0.08, "rates": {"100 °C": {"prefactor_THz": 0.7, "log10_of_the_rate_per_second": {"r²SCAN": -5.5, "HSE06": -5.1, "DD-PBE0": -4.8, "HISS": -2.9, "HSE06, relaxed": -4.9}, "range_in_decades": 2.5}, "250 °C": {"prefactor_THz": 1.0, "log10_of_the_rate_per_second": {"r²SCAN": -0.3, "HSE06": -0.1, "DD-PBE0": 0.2, "HISS": 1.5, "HSE06, relaxed": 0.1}, "range_in_decades": 1.8}, "400 °C": {"prefactor_THz": 1.2, "log10_of_the_rate_per_second": {"r²SCAN": 2.5, "HSE06": 2.7, "DD-PBE0": 2.9, "HISS": 3.9, "HSE06, relaxed": 2.8}, "range_in_decades": 1.4}}}]}, {"charge": "0", "start": {"vacant_O_site_in_the_perfect_film": {"its_metals_(and_how_many_O_each_has)": "Zn at 2.07 Å (4 O), Zn at 2.07 Å (4 O), In at 2.13 Å (6 O), In at 2.14 Å (5 O)", "Bader_charge_e": -1.29, "electron's_potential_energy_over_the_mean_at_O_eV": 0.21}, "trapped_electrons": {"of_the_highest_filled_level": "Zn with 3 O has 19% (and gains 0.44 e), In with 4 O has 18% (and gains 0.64 e)", "closest_of_those_metals": "Zn–In at 2.53 Å, against 3.08 in the perfect film"}}, "search": "13 relaxations at neighbouring places, 12 NEBs and 13 saddles", "ionising": "It can give electrons to the conduction band. In r²SCAN the lowest such way found has its top 0.33 eV over the start. That is only an upper bound, and has no rate, since the band lies well over its true edge at this k-point.", "hops": "None with a converged saddle and its electrons trapped all the way was found within about 3.5 eV, which doesn't show that there is none."}], "note_on_the_runs": "A run of rough relaxations has up to four, with the time of all and the steps of the longest.", "run_times": ["rough r²SCAN relaxations of a search, in our DFT code, 11 runs (161 atoms): 53 to 436 s each on 8 vCPUs (AMD EPYC).", "rough r²SCAN bands, with their saddles and descents, in our DFT code, 101 runs (161 atoms): 109 to 1,579 s each on 8 vCPUs (AMD EPYC, Intel Xeon).", "r²SCAN saddle search and single point, in our DFT code, 4 runs (161 atoms): 192 to 403 s each on 8 vCPUs (AMD EPYC, Intel Xeon).", "single points in HSE06, DD-PBE0, HISS, with the search for lower states, in our DFT code, 6 runs (161 atoms): 39 to 63 s each on one H100.", "HSE06 saddle search and single point, in our DFT code, 3 runs (161 atoms): 29 to 45 s each on one H100.", "r²SCAN relaxation and single point, in our DFT code, 3 runs (161 atoms): 210 to 317 s each on 8 vCPUs (AMD EPYC, Intel Xeon).", "HSE06 relaxation and single point, in our DFT code, 3 runs (161 atoms): 20 to 41 s each on one H100.", "the whole cell's rough r²SCAN force constants, by finite differences, in our DFT code (161 atoms): 184 s on one H200.", "the whole cell's rough r²SCAN force constants, by finite differences, in our DFT code, 5 runs (161 atoms): 167 to 186 s each on one H100.", "single points in r²SCAN, HSE06, DD-PBE0, HISS, with the search for lower states, in our DFT code, 4 runs (161 atoms): 50 to 73 s each on one H100."]}